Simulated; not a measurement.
{"material": "R-3m Ti₈C₅(01-12) on P6₃cm YInO₃(10-10)", "family": "metals on semiconductors and insulators", "design": {"substrate": "YInO3", "film": "Ti8C5", "fit": 1}, "method": "One abrupt interface between two stoichiometric slabs in vacuum, at 0 K, with the film strained to the substrate. Indices are on the axes of each space group's standard setting. Each crystal was relaxed beforehand in r²SCAN+rVV10 in VASP. The learned potential PET-MAD ranked its faces and endings, and with D3 chose the arrangement, and but for magnetic metals and some other magnets set the film's thinning and inner displacements and each slab's far face, which DFT holds as they are. r²SCAN+rVV10 in our DFT code (PAW, 480 eV, dipole correction) relaxed up to 6 Å on each side of the interface, and the same atoms of each slab alone, for up to three pairs of endings. The values are those of the pair with the highest work of separation less the cost of its two cuts, which is the potential's less what the bare slabs gain in DFT. Band edges are those of the unstrained bulk crystals in HSE06, plus any spin–orbit shift from r²SCAN in VASP, lined up by the atoms' potentials in each slab's middle, and followed to the interface along any field there.", "check_against_measurements": {"summary": "The barriers were compared with published measurements on 249 pairs, whatever face was measured and with a pair's two barriers related by its measured gap, and were 0.45 eV off for electrons and 0.53 for holes (root mean square), with the largest misses on wide gaps. Their differences between two substrates under one metal beat predicting none, though for electrons only narrowly without the gaps of over 5 eV, but those between two metals on one substrate didn't: they were 0.44 eV off against 0.38, though 70% of those measured at 0.2 eV or more had the right sign. The works were compared with those of 62 pairs, mostly from liquid drops on ceramics or glass and then raised by 28% (the median by which the solid metals' calculated surface energies exceed their liquids' measured surface tensions), and were 0.76 J/m² too high on average, most of all on nitrides, SiC and diamond, and their differences were worse than predicting none (1.04 against 0.54 J/m²). The dipole is unchecked. Where two metals' barriers were calculated to differ by 0.65 eV or more, the measured difference was typically a third of that, so a ranking of metals is the calculation's, and may not hold in real contacts. The 25 electron barriers that were calculated at 0.6 eV or less, with 1.5 eV or more for holes, were 0.5 eV too low on average. About a fifth of the library was added after this comparison: most of its magnets, ordered alloys and semimetals, every crystal of over 24 atoms, and those with Pr, Nd or a noble gas. Eleven electron barriers with those metals, seven of them Cr's, were then 0.77 eV off, or 0.43 without Cr on BN, which was 2.2 eV too low. Three more were stopped unfinished.", "properties": {"electron barrier": {"bar": "missed, with an error in a change of substrate of 0.63 eV, against a bar of 0.40 and 1.31 for predicting no change", "least_change_taken_as_resolved": "0.65 eV"}, "hole barrier": {"bar": "missed, with an error in a change of substrate of 0.80 eV, against a bar of 0.40 and 1.71 for predicting no change", "least_change_taken_as_resolved": "0.8 eV"}}, "failed": {"a barrier's change between two metals on one substrate": "an error of 0.44 eV, against a bar of 0.40 and 0.38 for predicting no change", "work of separation": "an error in a change of 1.04 J/m², against a bar of 0.45 and 0.54 for predicting no change"}}, "known_limit": "Against measurements of liquid metals on crystals with a gap, this method's works of separation did worse than predicting no change. They are those of ideal, clean faces, and can be many times the measured ones, above all on diamond, SiC and nitrides.", "warnings": ["Only those faces of YInO₃ that have small cells were tried, so it may have one of lower energy.", "Nothing tests how far the two crystals would react in time, or whether this interface could be grown. Other faces, endings or oxygen contents can give very different values."], "caution": "Some of these results are doubtful; see the notes after them.", "substrate": {"formula": "YInO3", "space_group": "P6_3cm", "lattice_lengths_A": [6.275, 6.275, 12.263], "face": "(10-10)", "cells_in_the_ending": 1, "outer_planes_before_relaxing": "Y₂In₂O₄, O₂ at 0.3 Å, Y₂In₂O₄ at 1.9 Å, O₂ at 2.1 Å", "on_the_relaxed_bare_face": "each element's outermost atom lies at a depth of 0.0 Å for O, 0.1 Å for In and 0.2 Å for Y", "hse06_gap_eV": 3.57, "r2scan_rvv10_gap_without_spin_orbit_coupling_eV": 2.59, "spin_orbit_coupling_included": true, "bare_ionisation_energy_eV": 6.4, "bare_electron_affinity_eV": 2.82}, "film": {"formula": "Ti8C5", "space_group": "R-3m", "lattice_lengths_A": [6.117, 6.117, 14.826], "face": "(01-12)", "cells_in_the_ending": 1, "outer_planes_before_relaxing": "Ti₄C₂, Ti₄C₃ at 2.2 Å", "on_the_relaxed_bare_face": "each element's outermost atom lies at a depth of 0.0 Å for C and 0.1 Å for Ti", "note": "The lattice lengths are the unstrained crystal's, and the bare levels the strained film's.", "bare_work_function_eV": 3.63}, "fit": "2 cells of Ti₈C₅(01-12) on 1 of YInO₃(10-10), with [2-1-10] along [1-210], in 77.0 Å² and 198 atoms; the film is strained by +2.6% and +0.9% in the plane and −1.4% along its normal", "values": {"electron_barrier_eV": 0.05, "hole_barrier_eV": 3.53, "work_of_separation_J_per_m2": 2.49, "shortest_distance_across_A": 1.84, "interface_dipole_eV": 0.76}, "standard_errors": {"electron_barrier_eV": 0.2, "hole_barrier_eV": 0.2, "interface_dipole_eV": 0.2}, "definitions": {"electron_barrier_eV": "The substrate's conduction edge less the Fermi level.", "hole_barrier_eV": "The Fermi level less the substrate's valence edge.", "work_of_separation_J_per_m2": "The energy to part the interface into two relaxed slabs, with the film still strained.", "shortest_distance_across_A": "The shortest distance between an atom of the substrate and one of the film.", "interface_dipole_eV": "How far joining raises the film's levels against the substrate's, from where a common vacuum level puts them.", "standard_errors": "Rough allowances for tied endings, a field in a slab, charge in r²SCAN's bands or a semimetal's gap on the k-mesh. They aren't statistical, and leave out the method's own error."}, "search": ["the learned potential PET-MAD, with D3's dispersion, relaxed 96 placings of 6 pairs of endings, and has a work of separation of 2.80 J/m² for this one", "YInO₃ ends, before relaxing and in one cell of its face, in Y₂In₂O₄, O₂ at 0.3 Å, Y₂In₂O₄ at 1.9 Å, O₂ at 2.1 Å", "Ti₈C₅ ends, before relaxing and in one cell of its face, in Ti₄C₂, Ti₄C₃ at 2.2 Å"], "other_endings": ["in the same DFT with YInO₃ ending in Y₂In₂O₄, O₂ at 0.3 Å, Y₂In₂O₆ at 2.0 Å, which ranks 0.33 J/m² behind: electron barrier 0.01 eV, hole barrier 3.57 eV, dipole +0.73 eV and work of separation 2.15 J/m², with a bare ionisation energy of 6.46 eV for YInO₃ and Ti–O nearest across (its joined cell's furthest atom, of O, moved 1.64 Å; less sure, for charge in r²SCAN's own bands and a rearranged joined cell)", "in the same DFT with YInO₃ ending in Y₂In₂O₆, Y₂In₂O₄ at 1.8 Å, O₂ at 2.0 Å, which ranks 0.35 J/m² behind: electron barrier 0.01 eV, hole barrier 3.56 eV, dipole +0.76 eV and work of separation 2.13 J/m², with a bare ionisation energy of 6.43 eV for YInO₃ and Ti–O nearest across (its joined cell's furthest atom, of O, moved 1.47 Å; less sure, for charge in r²SCAN's own bands and a rearranged joined cell)"], "bonding": "shortest distance across 1.84 Å (Ti–O, the film's atom first); contacts within 1.17 times their covalent radii and 0.7 Å of both atoms' shortest: Ti–O 7.8 per nm² at 1.84–2.20 Å, C–Y 2.6 per nm² at 2.58–2.66 Å, Ti–In 2.6 per nm² at 2.72–2.83 Å", "structure": {"cell_A": [[6.275, 0.0, 0.0], [0.0, 12.263, 0.0], [0.0, 0.0, 46.08]], "symbols": "Y Y In In O O O O O O O O Y Y In In O O O O O O In In Y Y O O O O Y Y In In O O O O O O O O Y Y In In O O O O O O Y Y In In O O O O Y Y In In O O O O O O O O Y Y In In O O O O O O Y Y In In O O O O Y Y In In O O O O O O O O Y Y In In O O O O O O Y Y In In O O O O Ti Ti C C C Ti Ti Ti Ti C C Ti Ti Ti Ti C C C Ti Ti Ti Ti C C Ti Ti Ti Ti C C C Ti Ti Ti Ti C C Ti Ti Ti Ti C C C Ti Ti Ti Ti C C Ti Ti Ti Ti C C C Ti Ti Ti Ti C C Ti Ti Ti Ti C C C Ti Ti Ti Ti C C Ti Ti", "substrate_atoms": 120, "positions_from_the_learned_potential_A": [[6.24, 0.17, 6.79], [0.04, 6.31, 6.79], [4.46, 9.05, 6.69], [1.82, 2.92, 6.69], [0.23, 8.56, 6.54], [6.05, 2.43, 6.54], [4.51, 11.07, 6.52], [1.76, 4.94, 6.52], [4.14, 7.05, 6.68], [2.14, 0.91, 6.68], [0.96, 11.14, 8.24], [5.32, 5.01, 8.24], [3.13, 11.89, 8.32], [3.15, 5.76, 8.32], [1.12, 9.03, 8.35], [5.15, 2.9, 8.35], [3.18, 9.42, 8.39], [3.09, 3.29, 8.39], [1.16, 6.92, 8.59], [5.11, 0.79, 8.59], [2.01, 0.81, 10.04], [4.27, 6.94, 10.03], [2.07, 2.88, 10.21], [4.2, 9.01, 10.21], [6.27, 5.73, 10.24], [0.0, 11.86, 10.24], [6.24, 3.22, 10.17], [0.04, 9.35, 10.17], [2.17, 4.97, 10.35], [4.1, 11.11, 10.36], [3.14, 0.06, 12.01], [3.14, 6.19, 12.01], [1.05, 9.01, 12.01], [5.23, 2.88, 12.01], [3.14, 8.61, 12.01], [3.14, 2.48, 12.01], [1.22, 11.11, 12.01], [5.06, 4.98, 12.01], [0.86, 6.93, 12.01], [5.41, 0.8, 12.01], [4.1, 11.11, 13.67], [2.18, 4.98, 13.67], [6.28, 11.89, 13.82], [6.28, 5.76, 13.82], [4.18, 9.01, 13.82], [2.09, 2.88, 13.82], [6.28, 9.36, 13.82], [6.28, 3.23, 13.82], [4.28, 6.93, 13.98], [2.0, 0.8, 13.98], [5.14, 0.8, 15.47], [1.14, 6.93, 15.47], [3.14, 5.76, 15.63], [3.14, 11.89, 15.63], [5.23, 2.88, 15.63], [1.05, 9.01, 15.63], [3.14, 3.23, 15.63], [3.14, 9.36, 15.63], [5.32, 4.98, 15.78], [0.96, 11.11, 15.78], [6.28, 0.06, 17.44], [6.28, 6.19, 17.44], [4.18, 9.01, 17.44], [2.09, 2.88, 17.44], [6.28, 8.61, 17.44], [6.28, 2.48, 17.44], [4.36, 11.11, 17.44], [1.92, 4.98, 17.44], [4.0, 6.93, 17.44], [2.28, 0.8, 17.44], [0.96, 11.11, 19.1], [5.32, 4.98, 19.1], [3.14, 11.89, 19.25], [3.14, 5.76, 19.25], [1.05, 9.01, 19.26], [5.23, 2.88, 19.26], [3.14, 9.36, 19.25], [3.14, 3.23, 19.25], [1.14, 6.93, 19.41], [5.14, 0.8, 19.41], [2.0, 0.8, 20.91], [4.28, 6.93, 20.91], [0.0, 5.76, 21.07], [0.0, 11.89, 21.07], [2.09, 2.88, 21.07], [4.18, 9.01, 21.07], [0.0, 3.23, 21.07], [0.0, 9.36, 21.07], [2.18, 4.98, 21.22], [4.1, 11.11, 21.22], [3.08, 0.11, 22.81], [3.15, 6.23, 22.79], [1.0, 8.98, 22.95], [5.21, 2.88, 22.9], [3.1, 8.66, 22.82], [3.11, 2.52, 22.95], [1.2, 11.1, 22.9], [5.02, 4.98, 22.84], [0.85, 6.9, 22.9], [5.34, 0.8, 22.9], [3.93, 11.28, 24.76], [2.25, 5.01, 24.53], [6.19, 11.83, 24.53], [6.22, 5.72, 24.54], [3.92, 9.1, 24.73], [2.15, 2.95, 24.88], [5.97, 9.51, 24.57], [6.21, 3.35, 24.75], [4.43, 6.97, 24.82], [1.71, 0.9, 24.69], [3.47, 2.17, 26.51], [2.12, 8.35, 25.45], [2.81, 6.33, 26.22], [2.8, 0.02, 26.35], [5.52, 3.17, 26.79], [0.49, 9.1, 26.54], [0.7, 5.49, 26.72], [3.66, 10.02, 27.77], [4.04, 4.78, 27.22], [0.78, 11.35, 26.64], [5.26, 3.74, 39.39], [2.28, 3.74, 39.39], [3.77, 5.31, 39.56], [0.63, 2.3, 39.55], [3.77, 2.28, 39.49], [2.28, 6.94, 39.42], [5.25, 6.94, 39.42], [3.77, 2.17, 37.34], [3.76, 5.42, 37.36], [2.2, 6.86, 37.38], [5.33, 6.86, 37.37], [0.63, 2.17, 37.37], [0.63, 5.42, 37.36], [2.14, 6.79, 35.29], [5.4, 6.79, 35.29], [0.63, 2.24, 35.27], [3.76, 5.3, 35.27], [0.63, 5.31, 35.27], [5.4, 3.83, 35.24], [2.14, 3.82, 35.24], [0.63, 5.19, 33.17], [0.63, 2.33, 33.12], [5.33, 3.75, 33.14], [2.19, 3.75, 33.13], [3.76, 5.18, 33.14], [3.76, 2.31, 33.08], [5.26, 3.7, 31.05], [2.26, 3.7, 31.01], [3.78, 5.3, 31.02], [0.61, 2.2, 30.99], [3.75, 2.22, 30.94], [2.3, 6.88, 30.99], [5.28, 6.89, 31.04], [3.82, 8.41, 28.9], [3.86, 5.49, 28.94], [2.27, 6.9, 28.77], [5.38, 6.93, 28.89], [0.65, 8.28, 29.12], [0.64, 5.56, 28.53], [5.26, 9.87, 39.39], [2.28, 9.87, 39.39], [3.77, 11.44, 39.56], [0.63, 8.44, 39.55], [3.77, 8.41, 39.49], [2.28, 0.81, 39.42], [5.25, 0.81, 39.42], [3.77, 8.3, 37.34], [3.76, 11.55, 37.36], [2.2, 0.73, 37.38], [5.33, 0.73, 37.37], [0.63, 8.3, 37.37], [0.63, 11.56, 37.36], [2.14, 0.66, 35.29], [5.4, 0.66, 35.29], [0.63, 8.38, 35.27], [3.76, 11.43, 35.27], [0.63, 11.44, 35.27], [5.4, 9.96, 35.24], [2.14, 9.95, 35.24], [0.63, 11.34, 33.19], [0.63, 8.47, 33.18], [5.34, 9.9, 33.18], [2.2, 9.89, 33.18], [3.77, 11.33, 33.17], [3.77, 8.45, 33.15], [5.29, 9.84, 31.12], [2.25, 9.83, 31.13], [3.76, 11.42, 31.07], [0.65, 8.32, 31.11], [3.78, 8.38, 31.03], [2.26, 0.72, 30.97], [5.24, 0.73, 30.98], [3.71, 2.0, 28.74], [3.78, 11.4, 29.06], [2.17, 0.57, 28.79], [5.29, 0.6, 28.78], [0.6, 2.03, 28.98], [0.56, 11.52, 28.54]], "relaxed_positions_A": [[6.24, 0.17, 6.79], [0.04, 6.31, 6.79], [4.46, 9.05, 6.69], [1.82, 2.92, 6.69], [0.23, 8.56, 6.54], [6.05, 2.43, 6.54], [4.51, 11.07, 6.52], [1.76, 4.94, 6.52], [4.14, 7.05, 6.68], [2.14, 0.91, 6.68], [0.96, 11.14, 8.24], [5.32, 5.01, 8.24], [3.13, 11.89, 8.32], [3.15, 5.76, 8.32], [1.12, 9.03, 8.35], [5.15, 2.9, 8.35], [3.18, 9.42, 8.39], [3.09, 3.29, 8.39], [1.16, 6.92, 8.59], [5.11, 0.79, 8.59], [2.01, 0.81, 10.04], [4.27, 6.94, 10.03], [2.07, 2.88, 10.21], [4.2, 9.01, 10.21], [6.27, 5.73, 10.24], [0.0, 11.86, 10.24], [6.24, 3.22, 10.17], [0.04, 9.35, 10.17], [2.17, 4.97, 10.35], [4.1, 11.11, 10.36], [3.14, 0.06, 12.01], [3.14, 6.19, 12.01], [1.05, 9.01, 12.01], [5.23, 2.88, 12.01], [3.14, 8.61, 12.01], [3.14, 2.48, 12.01], [1.22, 11.11, 12.01], [5.06, 4.98, 12.01], [0.86, 6.93, 12.01], [5.41, 0.8, 12.01], [4.1, 11.11, 13.67], [2.18, 4.98, 13.67], [6.28, 11.89, 13.82], [6.28, 5.76, 13.82], [4.18, 9.01, 13.82], [2.09, 2.88, 13.82], [6.28, 9.36, 13.82], [6.28, 3.23, 13.82], [4.28, 6.93, 13.98], [2.0, 0.8, 13.98], [5.14, 0.8, 15.47], [1.14, 6.93, 15.47], [3.14, 5.76, 15.63], [3.14, 11.89, 15.63], [5.23, 2.88, 15.63], [1.05, 9.01, 15.63], [3.14, 3.23, 15.63], [3.14, 9.36, 15.63], [5.32, 4.98, 15.78], [0.96, 11.11, 15.78], [6.28, 0.06, 17.44], [6.28, 6.19, 17.44], [4.18, 9.01, 17.44], [2.09, 2.88, 17.44], [6.28, 8.61, 17.44], [6.28, 2.48, 17.44], [4.36, 11.11, 17.44], [1.92, 4.98, 17.44], [4.0, 6.93, 17.44], [2.28, 0.8, 17.44], [0.96, 11.11, 19.1], [5.32, 4.98, 19.1], [3.14, 11.89, 19.25], [3.14, 5.76, 19.25], [1.05, 9.01, 19.26], [5.23, 2.88, 19.26], [3.14, 9.36, 19.25], [3.14, 3.23, 19.25], [1.14, 6.93, 19.41], [5.14, 0.8, 19.41], [2.0, 0.8, 20.91], [4.28, 6.93, 20.91], [0.0, 5.76, 21.07], [0.0, 11.89, 21.07], [2.09, 2.88, 21.07], [4.18, 9.01, 21.07], [0.0, 3.23, 21.07], [0.0, 9.36, 21.07], [2.18, 4.98, 21.22], [4.1, 11.11, 21.22], [3.07, 0.13, 22.83], [3.14, 6.24, 22.8], [1.0, 8.97, 22.99], [5.2, 2.89, 22.92], [3.09, 8.66, 22.79], [3.1, 2.52, 22.95], [1.19, 11.1, 22.89], [5.01, 4.98, 22.82], [0.83, 6.89, 22.88], [5.34, 0.79, 22.87], [3.92, 11.3, 24.74], [2.24, 5.03, 24.51], [6.19, 11.85, 24.54], [6.2, 5.72, 24.55], [3.91, 9.12, 24.71], [2.13, 2.97, 24.92], [5.95, 9.54, 24.56], [6.2, 3.37, 24.74], [4.4, 6.99, 24.78], [1.73, 0.9, 24.67], [3.47, 2.16, 26.56], [2.07, 8.37, 25.33], [2.78, 6.36, 26.21], [2.79, 0.02, 26.36], [5.51, 3.2, 26.82], [0.49, 9.1, 26.53], [0.71, 5.5, 26.7], [3.64, 9.98, 27.72], [4.09, 4.85, 27.09], [0.78, 11.35, 26.63], [5.27, 3.73, 39.41], [2.29, 3.73, 39.41], [3.78, 5.3, 39.58], [0.64, 2.3, 39.58], [3.78, 2.28, 39.51], [2.28, 6.93, 39.44], [5.26, 6.93, 39.44], [3.77, 2.17, 37.36], [3.77, 5.41, 37.39], [2.21, 6.86, 37.4], [5.34, 6.86, 37.4], [0.64, 2.16, 37.39], [0.64, 5.42, 37.39], [2.14, 6.78, 35.32], [5.4, 6.79, 35.32], [0.64, 2.24, 35.3], [3.77, 5.3, 35.3], [0.64, 5.3, 35.29], [5.4, 3.83, 35.26], [2.14, 3.81, 35.26], [0.64, 5.18, 33.19], [0.63, 2.32, 33.15], [5.33, 3.74, 33.15], [2.2, 3.74, 33.14], [3.77, 5.16, 33.15], [3.76, 2.29, 33.09], [5.27, 3.68, 31.04], [2.25, 3.67, 31.02], [3.79, 5.27, 31.0], [0.61, 2.16, 31.0], [3.75, 2.19, 30.96], [2.32, 6.85, 30.99], [5.28, 6.85, 31.03], [3.83, 8.39, 28.9], [3.89, 5.42, 28.89], [2.28, 6.86, 28.78], [5.39, 6.88, 28.92], [0.65, 8.24, 29.1], [0.66, 5.52, 28.53], [5.27, 9.86, 39.41], [2.29, 9.86, 39.41], [3.78, 11.44, 39.58], [0.64, 8.43, 39.58], [3.78, 8.41, 39.51], [2.28, 0.8, 39.44], [5.26, 0.8, 39.44], [3.77, 8.3, 37.36], [3.77, 11.54, 37.39], [2.21, 0.73, 37.4], [5.34, 0.73, 37.4], [0.64, 8.29, 37.39], [0.64, 11.55, 37.39], [2.14, 0.65, 35.32], [5.4, 0.66, 35.32], [0.64, 8.37, 35.3], [3.77, 11.43, 35.3], [0.64, 11.43, 35.29], [5.4, 9.96, 35.26], [2.14, 9.94, 35.26], [0.64, 11.33, 33.21], [0.64, 8.45, 33.2], [5.35, 9.88, 33.19], [2.21, 9.88, 33.19], [3.78, 11.31, 33.18], [3.78, 8.43, 33.15], [5.32, 9.82, 31.12], [2.24, 9.81, 31.13], [3.77, 11.39, 31.07], [0.66, 8.28, 31.11], [3.79, 8.35, 31.05], [2.26, 0.69, 30.98], [5.24, 0.72, 30.99], [3.7, 1.97, 28.74], [3.8, 11.34, 29.03], [2.17, 0.52, 28.81], [5.3, 0.57, 28.82], [0.61, 2.01, 28.98], [0.56, 11.48, 28.56]], "largest_force_eV_per_A": 0.028}, "notes_on_the_results": {"warnings": ["The Fermi level has reached r²SCAN's own conduction band, whose carriers hold it back, so the barriers are less sure. The edges are read just behind the relaxed atoms.", "The joined cell has rearranged, moving an atom of O in YInO₃ by 3.3 Å, and another search could end elsewhere.", "The crystals have begun to react or mix, and the values include that. These atoms have lost at least half of their shortest bonds to their own crystal, and are bonded to the other: 2 O of YInO₃ (from In to Ti)."]}, "run_times": ["structure search with the learned potential PET-MAD and D3 (198 atoms): 645 s on 16 vCPUs (Intel Xeon).", "r²SCAN+rVV10 potentials and edges of a bulk crystal in our DFT code (30 atoms): 14 s on 16 vCPUs (Intel Xeon).", "HSE06 band edges of a bulk crystal in our DFT code (30 atoms): 16 s on 60 vCPUs (AMD EPYC).", "r²SCAN+rVV10 relaxation of a slab in our DFT code, 7 runs (78 to 198 atoms): 158 to 1,897 s each on 16 vCPUs (Intel Xeon).", "r²SCAN+rVV10 single point of a slab in our DFT code, 3 runs (198 atoms): 271 to 704 s each on 60 vCPUs (AMD EPYC, Intel Xeon).", "r²SCAN+rVV10 single point of a slab in our DFT code, 4 runs (78 to 120 atoms): 156 to 327 s each on 16 vCPUs (Intel Xeon)."]}